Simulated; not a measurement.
{"formula": "Rb4Sr2TiAs4", "space_group": "Cc", "property": "orbital make-up of the electronic states", "method": {"name": "r²SCAN+rVV10, with Löwdin's projections of the states", "program": "our DFT code", "known_error": "In our tests on 61 crystals, our DFT code and VASP agreed within 0.05 eV on a centre and 1 point on a share nine times in ten, but another choice of orbitals often changes a share by 10 to 60% of itself, and typically moves a centre by 0.1 eV, or by 0.3 for an early metal's d and 0.7 for a metal's p."}, "notes": ["Our DFT code projects the states on free atoms' orbitals, made orthogonal by Löwdin's method, and our own script averages over energy, so counts and shares are approximate.", "A shell's centre is the mean energy of the middle 80% of its filled states, over all its element's atoms, and its marks are the means around their 10% and 90% points. Its count includes its share of the bonds, so a formally empty shell has one too.", "Energies are from the valence-band top, and states are counted down to −17 eV. A shell may have gaps between its marks, so its centre is a mean and needn't be a level. Weight in a distant band can pull a mark far out, and the centre too.", "The shares of the highest filled and the lowest empty state are means over any states that are degenerate with them. Those within 0.3 eV can differ, since a flatter band nearby can outweigh that state.", "The empty d shell of Sr is projected on for the shares, and not for the counts.", "The d shell of Sr is wide enough to take in part of the neighbours' states, so its weight in the filled states can be too high.", "These states are calculated without spin–orbit coupling, which would split Rb 4p.", "The remaining notes are on the crystal's structure and ground state.", "The gap in r²SCAN+rVV10 is typically 20 to 30% too narrow, by our tests."], "caution": "Some of these results are doubtful; see the notes after them.", "structure": {"cell": {"a": 10.585, "b": 18.076, "c": 7.766, "beta": 95.14}, "sites": [["Rb", "4a", 0, 0.068, 0], ["Rb", "4a", 0.0264, 0.2651, 0.8556], ["Rb", "4a", 0.1062, 0.4262, 0.5974], ["Rb", "4a", 0.3119, 0.3549, 0.0599], ["Sr", "4a", 0.1139, 0.2298, 0.3468], ["Sr", "4a", 0.314, 0.0248, 0.3667], ["Ti", "4a", 0.3146, 0.1631, 0.7524], ["As", "4a", 0.1274, 0.0971, 0.6079], ["As", "4a", 0.2957, 0.1528, 0.0725], ["As", "4a", 0.3223, 0.2914, 0.6475], ["As", "4a", 0.5083, 0.098, 0.6746]], "relaxed_in": "r²SCAN+rVV10", "starting_structure": "a guess, made by putting other elements into another crystal's structure, and relaxing or resizing it with learned potentials"}, "values": {"filled_shells": {"Rb 4p": {"electrons_per_atom": 6.0, "centre_eV": -11.86, "lower_mark_eV": -12.3, "upper_mark_eV": -11.5}, "Ti 3d": {"electrons_per_atom": 2.7, "centre_eV": -1.18, "lower_mark_eV": null, "upper_mark_eV": -0.8}, "As 4s": {"electrons_per_atom": 1.7, "centre_eV": -9.11, "lower_mark_eV": -9.6, "upper_mark_eV": -9.0}, "As 4p": {"electrons_per_atom": 4.6, "centre_eV": -1.07, "lower_mark_eV": -2.0, "upper_mark_eV": -0.3}}, "shares_within_0.3_eV_of_the_valence_band_top_percent": {"As 4p": 84, "Sr 4d": 8, "Ti 3d": 2, "the rest": 7}, "shares_within_0.3_eV_of_the_conduction_band_bottom_percent": {"Ti 3d": 25, "As 4s": 7, "Sr 4d": 5, "As 4p": 4, "the rest": 59}, "shares_of_the_highest_filled_state_percent": {"As 4p": 87, "Sr 4d": 6, "Ti 3d": 2, "the rest": 5}, "shares_of_the_lowest_empty_state_percent": {"As 4s": 15, "As 4p": 7, "Sr 4d": 1, "the rest": 77}}, "ground_state": {"method": "r²SCAN+rVV10", "program": "our DFT code", "energy_above_hull_meV_per_atom": 0, "magnetic_order": "none"}, "notes_on_the_results": {"notes": ["Part of Ti 3d lies far down, among the s bands, which pull its lower mark down to −3.8 eV, so that isn't given as a value.", "The highest energy at which Rb 4p holds most of the states is −11.45 eV, and the next band begins 1.70 eV above that.", "The rest of the states lies in shells that aren't named, such as most elements' outer s, or in no orbital, as between the atoms. At the conduction-band bottom it is so large that the named shells are a poor description. Most metals' empty p shells aren't projected on, so their neighbours' counts and shares take in part of that weight."]}, "run_times": {"this_property": ["Our DFT code, r²SCAN+rVV10 single point with density of states, 2 runs (22 atoms, 36 k-points, 252-point k-mesh for the density of states): 5.0 min each on 16 vCPUs (Intel Xeon).", "Of these, the runs added for the analysis of the shells (methods run: r²SCAN+rVV10) used 79 vCPU-minutes.", "Of these, the runs added for the analysis of the band edges (methods run: r²SCAN+rVV10) used 79 vCPU-minutes.", "A calculation may also rest on runs that weren't added for it."]}}